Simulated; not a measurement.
{"formula": "SrPd4In2", "space_group": "I4/mcm", "property": "plasma frequency and Fermi velocity", "method": {"name": "r²SCAN", "program": "The DFT code and BoltzTraP2 26.3.1", "known_error": "In our tests on 28 metals, its plasma frequencies missed the measured ones by 13% in the median and were mostly too high, most of all in the magnets Fe and FeSn, at 1.7 and 2.6 times the measured."}, "notes": ["BoltzTraP2 interpolated the bands from 10206 irreducible k-points. The sums over the Fermi surface are at 300 K, without spin–orbit coupling. The plasma frequency is Drude's, unscreened. All electrons are taken to have one mean free path λ, which isn't calculated. Correlations that make electrons heavier are left out."], "values": {"plasma_frequency_eV": 4.52, "rms_fermi_velocity_1e5_m_per_s": 5.75, "resistivity_times_mean_free_path_1e-16_ohm_m2": 14.8, "lowest_plasma_frequency_eV": 4.03, "highest_plasma_frequency_eV": 5.36, "resistivity_times_mean_free_path_along_best_axis_1e-16_ohm_m2": 10.2, "resistivity_times_mean_free_path_along_worst_axis_1e-16_ohm_m2": 19.1}, "structure": {"cell": {"a": 8.163, "c": 8.512}, "sites": [["Sr", "4a", 0, 0, 0.25], ["Pd", "16l", 0.1458, 0.6458, 0.1643], ["In", "8h", 0.3487, 0.8487, 0]], "relaxed_in": "r²SCAN", "starting_structure": "a guess, made by putting other elements into another crystal's structure, and relaxing or resizing it with learned potentials"}, "ground_state": {"method": "r²SCAN", "program": "dft", "energy_above_hull_meV_per_atom": 6, "magnetic_order": "none"}, "notes_on_the_results": {"notes": ["The plasma frequency is 4.03 eV in the ab plane and 5.36 along c, with a root mean square of 4.52. On their own k-mesh, these sums have 0.48 states per eV and atom at the Fermi level.", "The resistivity times λ is 19.1 × 10⁻¹⁶ Ω m² in the ab plane and 10.2 along c, with a harmonic mean of 14.8."]}, "run_times": {"this_property": ["r²SCAN single point with band energies, 29 runs (14 atoms, 192 k-points): from 10 s (bands at 36 k-points) to 76 s (bands at 722 k-points) on 16 vCPUs (AMD EPYC), summing to 22 min.", "BoltzTraP2, band interpolation and Boltzmann transport, 5 runs (14 atoms, 8 bands): from 6 s (36 irreducible k-points) to 23 s (1,269 irreducible k-points) on 4 vCPUs (AMD EPYC), summing to 59 s.", "BoltzTraP2, band interpolation and Boltzmann transport, 2 runs (14 atoms, 8 bands): 66 s (3,610 irreducible k-points) and 9.1 min (10,206 irreducible k-points) on 32 vCPUs (AMD EPYC).", "Together these used 11 vCPU-hours."]}}